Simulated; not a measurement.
{"material": "P4/nmm LaOF(001) on R-3m MgCN₂(01-12)", "family": "junctions of semiconductors and insulators", "design": {"substrate": "MgCN2", "film": "LaOF", "fit": 1}, "method": "One abrupt interface between two stoichiometric slabs in vacuum, at 0 K, with the film strained to the substrate. Each crystal was relaxed beforehand in r²SCAN+rVV10 in VASP. The learned potential PET-MAD ranked its faces and endings, and with D3 chose the arrangement, and but for a ferromagnet set the film's thinning and inner displacements and each slab's far face, which DFT holds as they are. r²SCAN+rVV10 in our DFT code (PAW, 480 eV, dipole correction) relaxed up to 6 Å on each side of the interface, and the same atoms of each slab alone, for up to three pairs of endings. The values are those of the pair with the highest work of separation less what its two cuts cost in the potential. Band edges are those of the unstrained bulk crystals in HSE06, plus any spin–orbit shift from r²SCAN in VASP, lined up by the atoms' potentials in each slab's middle, and followed to the interface along any field there.", "check_against_measurements": {"summary": "The valence offsets were compared with published measurements on 103 pairs, whatever face was measured, and the conduction offsets on 40, many of them derived from measured gaps. They were 0.91 and 0.93 eV off (root mean square). Half of the valence offsets were within 0.38 eV, but 19 missed by over 1 eV, and the worst by 3.9 eV. Sorted afterwards, those with a face that is said to be made neutral by a partly filled plane, or with a warning of a field, did no better than predicting no change, and those with a gap of over 6 eV were about 1.2 eV off. The work and the dipole are unchecked. About a fifth of the library was added after this comparison: most of its magnets, ordered alloys and semimetals, every crystal of over 24 atoms, and those with Pr, Nd or a noble gas.", "properties": {"valence offset": {"bar": "missed, with a mean error in a change of 0.92 eV, against a bar of 0.35 and 1.76 for predicting no change", "least_change_taken_as_resolved": "0.95 eV"}, "conduction offset": {"bar": "missed, with a mean error in a change of 0.70 eV, against a bar of 0.35 and 1.42 for predicting no change", "least_change_taken_as_resolved": "0.95 eV"}}}, "known_limit": "An outer plane is only partly filled on LaOF(001) (which keeps F of a plane of F₂). Such a face's bare levels may be far from a real surface's, and so may the line-up where the crystals hardly bond. The comparison with measurements didn't count these among its partly filled polar planes. Our DFT code often warns that a k-mesh, which is shifted off Γ, lacks the crystal's symmetry. For 107 bulk crystals with that warning, the HSE06 gaps were within 0.1 eV of VASP's. Its effect on the slabs is untested.", "warnings": ["Nothing tests whether the two crystals would react, or whether this interface could be grown. Other faces, endings or oxygen contents can give very different values."], "caution": "Some of these results are doubtful; see the notes after them.", "substrate": {"formula": "MgCN2", "space_group": "R-3m", "lattice_lengths_A": [3.243, 3.243, 14.116], "face": "(01-12)", "cells_in_the_ending": 1, "outer_planes_before_relaxing": "N, MgC at 0.5 Å, N at 0.9 Å, N at 2.6 Å", "hse06_gap_eV": 5.03, "spin_orbit_coupling_included": false, "bare_ionisation_energy_eV": 6.16, "bare_electron_affinity_eV": 1.13}, "film": {"formula": "LaOF", "space_group": "P4/nmm", "lattice_lengths_A": [4.059, 4.059, 5.797], "face": "(001)", "cells_in_the_ending": 1, "outer_planes_before_relaxing": "F, La at 1.6 Å, O₂ at 2.9 Å", "hse06_gap_eV": 6.39, "spin_orbit_coupling_included": true, "bare_ionisation_energy_eV": 7.62, "bare_electron_affinity_eV": 1.23}, "fit": "5 cells of LaOF(001) on 5 of MgCN₂(01-12), with [110] along [20-2-1], in 82.1 Å² and 260 atoms; the film is strained by +4.9% and −4.9% in the plane and +0.1% along its normal", "values": {"valence_offset_eV": -0.85, "conduction_offset_eV": 0.52, "work_of_separation_J_per_m2": 1.01, "shortest_distance_across_A": 1.94, "interface_dipole_eV": 0.62, "alignment": "straddling (type I), with the lower conduction edge in MgCN₂ and the higher valence edge in MgCN₂"}, "standard_errors": {}, "definitions": {"valence_offset_eV": "The film's valence edge less the substrate's.", "conduction_offset_eV": "The film's conduction edge less the substrate's.", "work_of_separation_J_per_m2": "The energy to part the interface into two relaxed slabs, with the film still strained.", "shortest_distance_across_A": "The shortest distance between an atom of the substrate and one of the film.", "interface_dipole_eV": "How far joining raises the film's levels against the substrate's, from where a common vacuum level puts them."}, "search": ["the learned potential PET-MAD, with D3's dispersion, relaxed 32 placings, and has a work of separation of 0.99 J/m² for this one", "MgCN₂ ends, before relaxing and in one cell of its face, in N, MgC at 0.5 Å, N at 0.9 Å, N at 2.6 Å", "LaOF ends, before relaxing and in one cell of its face, in F, La at 1.6 Å, O₂ at 2.9 Å"], "other_endings": [], "bonding": "shortest distance across 1.94 Å (F–Mg, the film's atom first); contacts within 1.17 times their covalent radii and 0.7 Å of both atoms' shortest: F–Mg 4.9 per nm² at 1.94–1.97 Å, La–N 4.9 per nm² at 2.86–3.06 Å, La–C 2.4 per nm² at 3.25–3.26 Å, La–Mg 1.2 per nm² at 3.64 Å", "structure": {"cell_A": [[3.243, 5.064, 0.0], [-12.971, 5.064, 0.0], [0.0, 0.0, 53.76]], "symbols": "N Mg C N N Mg C N N Mg C N N Mg C N N Mg C N N Mg C N N Mg C N N Mg C N N Mg C N N Mg C N N Mg C N N Mg C N N Mg C N N Mg C N N Mg C N N Mg C N N Mg C N N Mg C N N Mg C N N Mg C N N Mg C N N Mg C N N Mg C N N Mg C N N Mg C N N Mg C N N Mg C N N Mg C N N Mg C N N Mg C N N Mg C N N Mg C N N Mg C N N Mg C N N Mg C N F La O O La F F La O O La F F La O O La F F La O O La F F La O O La F F La O O La F F La O O La F F La O O La F F La O O La F F La O O La F F La O O La F F La O O La F F La O O La F F La O O La F F La O O La F F La O O La F F La O O La F F La O O La F F La O O La F F La O O La F", "substrate_atoms": 140, "positions_from_the_learned_potential_A": [[-8.11, 7.54, 6.61], [-6.49, 8.85, 7.05], [-8.11, 6.38, 6.94], [-8.11, 5.2, 7.31], [-6.49, 8.62, 9.18], [-11.35, 4.95, 9.55], [-9.73, 7.47, 9.6], [-9.73, 6.33, 10.01], [-11.35, 4.58, 11.73], [-9.73, 5.98, 12.18], [-8.11, 8.51, 12.18], [-8.11, 7.37, 12.64], [-6.49, 5.62, 14.34], [-8.11, 7.01, 14.79], [-9.73, 4.48, 14.79], [-9.73, 8.41, 15.24], [-8.11, 6.66, 16.95], [-9.73, 8.05, 17.4], [-8.11, 5.52, 17.4], [-8.11, 9.45, 17.85], [-6.47, 7.69, 19.58], [-8.1, 9.1, 19.99], [-9.73, 6.56, 20.03], [-9.74, 5.44, 20.52], [-8.14, 8.74, 22.09], [-9.83, 5.07, 22.71], [-8.22, 7.64, 22.62], [-8.3, 6.56, 23.17], [-4.87, 7.54, 6.61], [-6.49, 3.78, 7.05], [-4.86, 6.38, 6.94], [-4.86, 5.2, 7.31], [-6.49, 3.56, 9.18], [-8.11, 4.95, 9.55], [-6.49, 7.47, 9.6], [-6.49, 6.33, 10.01], [-8.11, 4.58, 11.73], [-6.49, 5.98, 12.18], [-8.11, 3.44, 12.18], [-4.86, 7.37, 12.64], [-3.24, 5.62, 14.34], [-4.86, 7.01, 14.79], [-6.49, 4.48, 14.79], [-6.49, 8.41, 15.24], [-4.86, 6.66, 16.95], [-6.49, 8.05, 17.4], [-4.86, 5.52, 17.4], [-8.11, 4.38, 17.85], [-6.48, 2.63, 19.63], [-8.11, 4.04, 20.07], [-6.48, 6.57, 20.06], [-6.49, 5.44, 20.55], [-8.12, 3.71, 22.31], [-6.52, 5.15, 22.71], [-4.83, 7.61, 22.72], [-4.8, 6.47, 23.15], [-4.87, 2.48, 6.61], [-3.24, 3.78, 7.05], [-1.62, 6.38, 6.94], [-1.62, 5.2, 7.31], [-3.24, 3.56, 9.18], [-4.87, 4.95, 9.55], [-3.24, 7.47, 9.6], [-3.24, 6.33, 10.01], [-4.86, 4.58, 11.73], [-3.24, 5.98, 12.18], [-4.86, 3.44, 12.18], [-4.86, 2.3, 12.64], [-0.0, 5.62, 14.34], [-4.86, 1.95, 14.79], [-3.24, 4.48, 14.79], [-6.49, 3.34, 15.24], [-1.62, 6.66, 16.95], [-6.49, 2.99, 17.4], [-1.62, 5.52, 17.4], [-4.86, 4.38, 17.85], [-3.26, 2.66, 19.58], [-4.87, 4.05, 20.07], [-3.23, 6.56, 20.07], [-3.22, 5.42, 20.51], [-4.84, 3.68, 22.38], [-3.14, 5.07, 22.65], [-4.76, 2.5, 22.7], [-1.42, 6.39, 23.02], [-11.35, 7.54, 6.61], [-9.73, 8.85, 7.05], [-11.35, 6.38, 6.94], [-11.35, 5.2, 7.31], [-9.73, 8.62, 9.18], [1.62, 4.95, 9.55], [-0.0, 2.41, 9.6], [-0.0, 1.26, 10.01], [1.62, 4.58, 11.73], [-0.0, 0.91, 12.18], [1.62, 3.44, 12.18], [-11.35, 7.37, 12.64], [-9.73, 5.62, 14.34], [-11.35, 7.01, 14.79], [-9.73, 9.55, 14.79], [0.0, 3.34, 15.24], [-11.35, 6.66, 16.95], [-0.0, 2.99, 17.4], [-11.35, 5.52, 17.4], [1.62, 4.38, 17.85], [-9.72, 7.67, 19.54], [1.64, 3.98, 19.95], [-0.02, 1.48, 19.99], [-0.03, 0.35, 20.46], [1.58, 3.62, 22.11], [3.19, 5.0, 22.56], [1.51, 2.53, 22.66], [-11.53, 6.51, 23.22], [-1.62, 2.48, 6.61], [-0.0, 3.78, 7.05], [-1.62, 1.31, 6.94], [1.62, 5.2, 7.31], [-0.0, 3.56, 9.18], [-1.62, 4.95, 9.55], [-3.24, 2.41, 9.6], [-0.0, 6.33, 10.01], [-1.62, 4.58, 11.73], [-0.0, 5.98, 12.18], [-1.62, 3.44, 12.18], [-1.62, 2.3, 12.64], [-0.0, 0.56, 14.34], [-1.62, 1.95, 14.79], [-0.0, 4.48, 14.79], [-3.24, 3.34, 15.24], [-1.62, 1.59, 16.95], [-3.24, 2.99, 17.4], [1.62, 5.52, 17.4], [-1.62, 4.38, 17.85], [-0.01, 2.61, 19.53], [-1.62, 4.0, 19.98], [-3.24, 1.5, 19.95], [0.02, 5.4, 20.32], [-1.5, 3.59, 22.15], [0.06, 5.09, 22.34], [-1.58, 2.48, 22.66], [-1.66, 1.36, 23.17], [-0.31, 3.49, 47.15], [1.64, 3.99, 45.78], [-0.3, 3.49, 44.37], [-1.93, 0.95, 44.64], [-0.63, 5.51, 43.25], [-0.31, 3.49, 41.59], [-1.93, 0.96, 41.57], [1.64, 3.99, 39.94], [-0.31, 3.49, 38.67], [-1.93, 0.96, 38.69], [-0.63, 5.51, 37.42], [-0.31, 3.49, 35.79], [-1.93, 0.96, 35.77], [1.64, 3.99, 34.14], [-0.31, 3.49, 32.87], [-1.93, 0.96, 32.89], [-0.63, 5.51, 31.62], [-0.31, 3.49, 29.99], [-1.93, 0.96, 29.97], [1.61, 4.0, 28.17], [-0.34, 3.48, 26.83], [-1.96, 0.92, 26.89], [-0.9, 5.64, 25.78], [-2.72, 4.37, 24.47], [-4.85, 6.53, 47.15], [-2.9, 7.03, 45.78], [-4.84, 6.53, 44.37], [-6.47, 3.99, 44.64], [-8.42, 3.49, 43.25], [-4.85, 6.53, 41.59], [-6.47, 3.99, 41.57], [-2.9, 7.03, 39.94], [-4.85, 6.53, 38.67], [-6.47, 3.99, 38.69], [-8.41, 3.49, 37.42], [-4.85, 6.53, 35.79], [-6.47, 3.99, 35.77], [-2.9, 7.03, 34.14], [-4.85, 6.53, 32.87], [-6.47, 3.99, 32.89], [-8.41, 3.49, 31.62], [-4.85, 6.53, 29.99], [-6.47, 3.99, 29.97], [-2.92, 7.02, 28.38], [-4.9, 6.46, 27.11], [-6.51, 3.99, 27.3], [-8.27, 3.41, 25.83], [-6.67, 4.91, 24.64], [-4.2, 2.48, 47.15], [-2.26, 2.98, 45.78], [-4.19, 2.48, 44.37], [-2.57, 5.01, 44.64], [-4.52, 4.5, 43.25], [-4.2, 2.48, 41.59], [-2.58, 5.01, 41.57], [-2.25, 2.98, 39.94], [-4.2, 2.47, 38.67], [-2.58, 5.01, 38.69], [-4.52, 4.5, 37.42], [-4.2, 2.48, 35.79], [-2.58, 5.01, 35.77], [-2.25, 2.98, 34.14], [-4.2, 2.47, 32.87], [-2.58, 5.01, 32.89], [-4.52, 4.5, 31.62], [-4.2, 2.48, 29.99], [-2.58, 5.01, 29.97], [-2.2, 2.96, 28.28], [-4.15, 2.49, 27.16], [-2.58, 5.01, 27.2], [-4.64, 4.46, 25.93], [-2.79, 7.29, 25.32], [-9.39, 9.57, 47.15], [-10.69, 5.0, 45.78], [-9.38, 9.57, 44.37], [-11.01, 7.03, 44.64], [0.02, 1.46, 43.25], [-9.39, 9.57, 41.59], [-11.01, 7.03, 41.57], [-10.68, 5.01, 39.94], [-9.39, 9.56, 38.67], [-11.01, 7.03, 38.69], [0.02, 1.46, 37.42], [-9.39, 9.57, 35.79], [-11.01, 7.03, 35.77], [-10.68, 5.01, 34.14], [-9.39, 9.56, 32.87], [-11.01, 7.03, 32.89], [0.02, 1.46, 31.62], [-9.39, 9.57, 29.99], [-11.01, 7.03, 29.97], [-10.65, 5.02, 28.26], [-9.36, 9.59, 27.07], [-10.98, 7.06, 26.93], [0.02, 1.37, 25.71], [-9.93, 9.39, 24.41], [-8.74, 5.52, 47.15], [-6.8, 6.02, 45.78], [-8.73, 5.51, 44.37], [-7.11, 8.04, 44.64], [-9.06, 7.54, 43.25], [-8.74, 5.51, 41.59], [-7.12, 8.05, 41.57], [-6.79, 6.02, 39.94], [-8.74, 5.51, 38.67], [-7.12, 8.05, 38.69], [-9.06, 7.54, 37.42], [-8.74, 5.51, 35.79], [-7.12, 8.05, 35.77], [-6.79, 6.02, 34.14], [-8.74, 5.51, 32.87], [-7.12, 8.05, 32.89], [-9.06, 7.54, 31.62], [-8.74, 5.51, 29.99], [-7.12, 8.05, 29.97], [-6.83, 6.03, 28.37], [-8.71, 5.53, 27.0], [-7.1, 8.04, 27.06], [-8.95, 7.54, 25.76], [-10.09, 4.38, 24.54]], "relaxed_positions_A": [[-8.11, 7.54, 6.61], [-6.49, 8.85, 7.05], [-8.11, 6.38, 6.94], [-8.11, 5.2, 7.31], [-6.49, 8.62, 9.18], [-11.35, 4.95, 9.55], [-9.73, 7.47, 9.6], [-9.73, 6.33, 10.01], [-11.35, 4.58, 11.73], [-9.73, 5.98, 12.18], [-8.11, 8.51, 12.18], [-8.11, 7.37, 12.64], [-6.49, 5.62, 14.34], [-8.11, 7.01, 14.79], [-9.73, 4.48, 14.79], [-9.73, 8.41, 15.24], [-8.11, 6.66, 16.95], [-9.73, 8.05, 17.4], [-8.11, 5.52, 17.4], [-8.11, 9.45, 17.85], [-6.47, 7.69, 19.57], [-8.1, 9.09, 20.01], [-9.73, 6.56, 20.03], [-9.74, 5.44, 20.51], [-8.14, 8.75, 22.1], [-9.82, 5.07, 22.73], [-8.21, 7.65, 22.62], [-8.29, 6.56, 23.18], [-4.87, 7.54, 6.61], [-6.49, 3.78, 7.05], [-4.86, 6.38, 6.94], [-4.86, 5.2, 7.31], [-6.49, 3.56, 9.18], [-8.11, 4.95, 9.55], [-6.49, 7.47, 9.6], [-6.49, 6.33, 10.01], [-8.11, 4.58, 11.73], [-6.49, 5.98, 12.18], [-8.11, 3.44, 12.18], [-4.86, 7.37, 12.64], [-3.24, 5.62, 14.34], [-4.86, 7.01, 14.79], [-6.49, 4.48, 14.79], [-6.49, 8.41, 15.24], [-4.86, 6.66, 16.95], [-6.49, 8.05, 17.4], [-4.86, 5.52, 17.4], [-8.11, 4.38, 17.85], [-6.48, 2.64, 19.62], [-8.11, 4.04, 20.09], [-6.48, 6.57, 20.06], [-6.49, 5.45, 20.54], [-8.12, 3.72, 22.29], [-6.52, 5.16, 22.72], [-4.84, 7.62, 22.71], [-4.82, 6.48, 23.15], [-4.87, 2.48, 6.61], [-3.24, 3.78, 7.05], [-1.62, 6.38, 6.94], [-1.62, 5.2, 7.31], [-3.24, 3.56, 9.18], [-4.87, 4.95, 9.55], [-3.24, 7.47, 9.6], [-3.24, 6.33, 10.01], [-4.86, 4.58, 11.73], [-3.24, 5.98, 12.18], [-4.86, 3.44, 12.18], [-4.86, 2.3, 12.64], [0.0, 5.62, 14.34], [-4.86, 1.95, 14.79], [-3.24, 4.48, 14.79], [-6.49, 3.34, 15.24], [-1.62, 6.66, 16.95], [-6.49, 2.99, 17.4], [-1.62, 5.52, 17.4], [-4.86, 4.38, 17.85], [-3.26, 2.67, 19.57], [-4.88, 4.05, 20.09], [-3.23, 6.57, 20.06], [-3.22, 5.42, 20.51], [-4.85, 3.7, 22.35], [-3.15, 5.1, 22.67], [-4.76, 2.52, 22.68], [-1.42, 6.4, 23.0], [-11.35, 7.54, 6.61], [-9.73, 8.85, 7.05], [-11.35, 6.38, 6.94], [-11.35, 5.2, 7.31], [-9.73, 8.62, 9.18], [1.62, 4.95, 9.55], [-0.0, 2.41, 9.6], [-0.0, 1.26, 10.01], [1.62, 4.58, 11.73], [0.0, 0.91, 12.18], [1.62, 3.44, 12.18], [-11.35, 7.37, 12.64], [-9.73, 5.62, 14.34], [-11.35, 7.01, 14.79], [-9.73, 9.55, 14.79], [0.0, 3.34, 15.24], [-11.35, 6.66, 16.95], [0.0, 2.99, 17.4], [-11.35, 5.52, 17.4], [1.62, 4.38, 17.85], [-9.72, 7.68, 19.54], [1.64, 3.98, 19.97], [-0.02, 1.48, 19.99], [-0.03, 0.35, 20.46], [1.57, 3.64, 22.12], [3.21, 5.01, 22.58], [1.51, 2.54, 22.67], [-11.51, 6.52, 23.23], [-1.62, 2.48, 6.61], [-0.0, 3.78, 7.05], [-1.62, 1.31, 6.94], [1.62, 5.2, 7.31], [-0.0, 3.56, 9.18], [-1.62, 4.95, 9.55], [-3.24, 2.41, 9.6], [-0.0, 6.33, 10.01], [-1.62, 4.58, 11.73], [0.0, 5.98, 12.18], [-1.62, 3.44, 12.18], [-1.62, 2.3, 12.64], [0.0, 0.56, 14.34], [-1.62, 1.95, 14.79], [0.0, 4.48, 14.79], [-3.24, 3.34, 15.24], [-1.62, 1.59, 16.95], [-3.24, 2.99, 17.4], [1.62, 5.52, 17.4], [-1.62, 4.38, 17.85], [-0.01, 2.61, 19.53], [-1.62, 4.01, 20.0], [-3.24, 1.51, 19.94], [0.02, 5.41, 20.31], [-1.5, 3.61, 22.15], [0.07, 5.12, 22.34], [-1.57, 2.49, 22.66], [-1.64, 1.37, 23.17], [-0.32, 3.48, 47.15], [1.63, 3.98, 45.78], [-0.31, 3.48, 44.37], [-1.93, 0.94, 44.64], [-0.64, 5.5, 43.25], [-0.31, 3.48, 41.59], [-1.94, 0.95, 41.58], [1.63, 3.98, 39.94], [-0.31, 3.48, 38.68], [-1.94, 0.95, 38.69], [-0.64, 5.5, 37.42], [-0.31, 3.48, 35.79], [-1.94, 0.95, 35.77], [1.63, 3.98, 34.14], [-0.31, 3.48, 32.87], [-1.94, 0.95, 32.89], [-0.64, 5.5, 31.62], [-0.31, 3.48, 29.99], [-1.94, 0.95, 29.97], [1.6, 3.99, 28.2], [-0.35, 3.47, 26.83], [-1.97, 0.92, 26.9], [-0.92, 5.63, 25.81], [-2.75, 4.38, 24.46], [-4.86, 6.52, 47.15], [-2.91, 7.02, 45.78], [-4.85, 6.52, 44.37], [-6.47, 3.98, 44.64], [-8.42, 3.48, 43.25], [-4.85, 6.52, 41.59], [-6.48, 3.98, 41.58], [-2.91, 7.02, 39.94], [-4.85, 6.52, 38.68], [-6.48, 3.98, 38.69], [-8.42, 3.48, 37.42], [-4.85, 6.52, 35.79], [-6.48, 3.98, 35.77], [-2.91, 7.02, 34.14], [-4.85, 6.52, 32.87], [-6.48, 3.98, 32.89], [-8.42, 3.48, 31.62], [-4.85, 6.52, 29.99], [-6.48, 3.98, 29.97], [-2.93, 7.01, 28.42], [-4.9, 6.46, 27.12], [-6.52, 3.98, 27.32], [-8.26, 3.41, 25.85], [-6.67, 4.89, 24.64], [-4.21, 2.47, 47.15], [-2.26, 2.97, 45.78], [-4.2, 2.47, 44.37], [-2.58, 5.0, 44.64], [-4.53, 4.49, 43.25], [-4.21, 2.47, 41.59], [-2.58, 5.0, 41.58], [-2.26, 2.97, 39.94], [-4.21, 2.46, 38.68], [-2.59, 5.0, 38.69], [-4.53, 4.49, 37.42], [-4.21, 2.47, 35.79], [-2.58, 5.0, 35.77], [-2.26, 2.97, 34.14], [-4.21, 2.46, 32.87], [-2.59, 5.0, 32.89], [-4.53, 4.49, 31.62], [-4.21, 2.47, 29.99], [-2.58, 5.0, 29.97], [-2.22, 2.94, 28.31], [-4.17, 2.47, 27.17], [-2.59, 4.99, 27.21], [-4.65, 4.44, 25.95], [-2.78, 7.3, 25.3], [-9.4, 9.56, 47.15], [-10.69, 4.99, 45.78], [-9.39, 9.56, 44.37], [-11.01, 7.02, 44.64], [0.01, 1.45, 43.25], [-9.39, 9.56, 41.59], [-11.02, 7.02, 41.58], [-10.69, 5.0, 39.94], [-9.39, 9.55, 38.68], [-11.02, 7.02, 38.69], [0.01, 1.45, 37.42], [-9.39, 9.56, 35.79], [-11.02, 7.02, 35.77], [-10.69, 5.0, 34.14], [-9.39, 9.55, 32.87], [-11.02, 7.02, 32.89], [0.01, 1.45, 31.62], [-9.39, 9.56, 29.99], [-11.02, 7.02, 29.97], [-10.65, 5.0, 28.28], [-9.37, 9.58, 27.08], [-11.0, 7.04, 26.94], [0.01, 1.36, 25.74], [-9.9, 9.37, 24.4], [-8.75, 5.51, 47.15], [-6.8, 6.01, 45.78], [-8.74, 5.5, 44.37], [-7.12, 8.03, 44.64], [-9.07, 7.53, 43.25], [-8.75, 5.5, 41.59], [-7.12, 8.04, 41.58], [-6.8, 6.01, 39.94], [-8.75, 5.5, 38.68], [-7.13, 8.04, 38.69], [-9.07, 7.53, 37.42], [-8.75, 5.5, 35.79], [-7.12, 8.04, 35.77], [-6.8, 6.01, 34.14], [-8.75, 5.5, 32.87], [-7.13, 8.04, 32.89], [-9.07, 7.53, 31.62], [-8.75, 5.5, 29.99], [-7.12, 8.04, 29.97], [-6.83, 6.03, 28.39], [-8.72, 5.52, 27.01], [-7.11, 8.03, 27.07], [-8.96, 7.53, 25.79], [-10.06, 4.37, 24.53]], "largest_force_eV_per_A": 0.054}, "notes_on_the_results": {"warnings": ["The interface has rearranged, moving an atom of F in LaOF by 3.5 Å. The work includes that, and another search could end elsewhere."]}, "run_times": ["structure search with the learned potential PET-MAD and D3 (260 atoms): 1,208 s on 16 vCPUs (AMD EPYC).", "r²SCAN+rVV10 potentials and edges of a bulk crystal in our DFT code, 2 runs (4 to 6 atoms): 4 s each on 16 vCPUs (AMD EPYC).", "HSE06 band edges of a bulk crystal in our DFT code, 2 runs (4 to 6 atoms): 6 to 8 s each on 16 vCPUs (AMD EPYC).", "r²SCAN+rVV10 relaxation of a slab in our DFT code, 3 runs (120 to 260 atoms): 113 to 1,114 s each on 16 vCPUs (AMD EPYC, Intel Xeon).", "r²SCAN+rVV10 single point of a slab in our DFT code, 3 runs (120 to 260 atoms): 92 to 256 s each on 16 vCPUs (AMD EPYC, Intel Xeon)."]}